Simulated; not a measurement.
{"series": "Local modes of O on a site of S paired with another defect, in bulk 2H-MoS₂", "what_changes": "the partner, with the pair's charge", "about": "These values are gathered from the members' own records, and the series may have further members that aren't given here. A pair of members is compared in the methods that have both. The methods disagree on it if two put it in opposite orders, each by more than any stated margin, and it's otherwise too close to tell if one is within that margin. Signs are counted likewise. A percentage is null where the mean size is within the margin. Agreement between methods doesn't show that they're right.", "quantities": [{"quantity": "the harmonic wavenumber of the highest local vibrational mode of the defect's light atoms and their neighbours, in cm⁻¹", "methods_and_checks": ["Plane-wave PAW DFT in VASP, by finite displacements, in cells of 64 to 224 sites. Each method relaxes the defect itself, on one fixed lattice. A mode counts as local only outside the host's phonon bands, so a defect with none may still vibrate faster than one whose mode lies in a gap between them. Another method's value is for the mode that is highest in r²SCAN, though it may not be that method's own highest. It's r²SCAN's value times their ratio, which may be from a smaller cell or fewer k-points. A small v is a vacancy. For modes of heavier atoms, r²SCAN passed a check against 45 measured lines in semiconductors, with none in an oxide. It found no mode for one. Its harmonic values of the rest were 2.0% off on average and 9% at worst, and its changes between defects in one host were 8% off, with the right sign in 269 of the 270 that were over 3%. HSE06 was about 2% off, and PBEsol and RPBE 3 to 4% too low."], "members": [{"member": "O_S–v_Mo(-2)", "note": "In r²SCAN it lies 29% above the host's phonon bands. The light atom with the largest share is O (86%), which is nearest to Mo at 1.91 Å and Mo at 2.01 Å. Its form may be metastable in r²SCAN.", "r²SCAN": 613.0, "HSE06": 629.0, "PBEsol": 600.0, "RPBE": 588.0}, {"member": "O_S–v_S(0)", "note": "In r²SCAN it lies 22% above the host's phonon bands. The light atom with the largest share is O (81%), which is nearest to Mo at 2.04 Å and Mo at 2.04 Å.", "r²SCAN": 580.0, "HSE06": 594.0, "PBEsol": 567.0, "RPBE": 561.0}, {"member": "O_S–O_S(0)", "note": "In r²SCAN it lies 39% above the host's phonon bands. The light atom with the largest share is O (49%), which is nearest to Mo at 2.06 Å and Mo at 2.06 Å.", "r²SCAN": 663.0, "HSE06": 674.0, "PBEsol": 649.0, "RPBE": 629.0}, {"member": "F_S–O_S(+1)", "note": "In r²SCAN it lies 20% above the host's phonon bands. The light atom with the largest share is O (75%), which is nearest to Mo at 2.03 Å and Mo at 2.04 Å.", "r²SCAN": 571.0, "HSE06": 582.0, "PBEsol": 559.0, "RPBE": 538.0}, {"member": "F_S–O_S(-1)", "note": "In r²SCAN it lies 11% above the host's phonon bands. The light atom with the largest share is O (76%), which is nearest to Mo at 1.99 Å and Mo at 2.06 Å.", "r²SCAN": 526.0, "HSE06": 535.0, "PBEsol": 515.0, "RPBE": 509.0}, {"member": "F_S–O_S(0)", "note": "In r²SCAN it lies 13% above the host's phonon bands. The light atom with the largest share is O (77%), which is nearest to Mo at 2.02 Å and Mo at 2.04 Å.", "r²SCAN": 538.0, "HSE06": 546.0, "PBEsol": 526.0, "RPBE": 513.0}, {"member": "O_S–P_S(-1)", "note": "In r²SCAN it lies 17% above the host's phonon bands. The light atom with the largest share is O (83%), which is nearest to Mo at 2.06 Å and Mo at 2.06 Å.", "r²SCAN": 556.0, "HSE06": 567.0, "PBEsol": 539.0, "RPBE": 532.0}, {"member": "Cl_S–O_S(+1)", "note": "In r²SCAN it lies 11% above the host's phonon bands. The light atom with the largest share is O (80%), which is nearest to Mo at 2.05 Å and Mo at 2.05 Å.", "r²SCAN": 530.0, "HSE06": 542.0, "PBEsol": 520.0, "RPBE": 511.0}, {"member": "Cl_S–O_S(0)", "note": "In r²SCAN it lies 9% above the host's phonon bands. The light atom with the largest share is O (82%), which is nearest to Mo at 2.02 Å and Mo at 2.06 Å.", "r²SCAN": 521.0, "HSE06": 531.0, "PBEsol": 510.0, "RPBE": 502.0}, {"member": "O_S–Ti_Mo(-1)", "note": "In r²SCAN it lies 17% above the host's phonon bands. The light atom with the largest share is O (82%), which is nearest to Ti at 2.00 Å and Mo at 2.05 Å.", "r²SCAN": 556.0, "HSE06": 563.0, "PBEsol": 543.0, "RPBE": 533.0}, {"member": "O_S–Ti_Mo(-2)", "note": "In r²SCAN it lies 16% above the host's phonon bands. The light atom with the largest share is O (81%), which is nearest to Ti at 2.02 Å and Mo at 2.05 Å.", "r²SCAN": 551.0, "HSE06": 560.0, "PBEsol": 539.0, "RPBE": 529.0}, {"member": "O_S–Ti_Mo(0)", "note": "In r²SCAN it lies 18% above the host's phonon bands. The light atom with the largest share is O (83%), which is nearest to Ti at 1.99 Å and Mo at 2.04 Å.", "r²SCAN": 561.0, "HSE06": 570.0, "PBEsol": 549.0, "RPBE": 538.0}, {"member": "O_S–Se_S(0)", "note": "In r²SCAN it lies 17% above the host's phonon bands. The light atom with the largest share is O (84%), which is nearest to Mo at 2.06 Å and Mo at 2.06 Å.", "r²SCAN": 555.0, "HSE06": 567.0, "PBEsol": 542.0, "RPBE": 533.0}, {"member": "Nb_Mo–O_S(-1)", "note": "In r²SCAN it lies 15% above the host's phonon bands. The light atom with the largest share is O (83%), which is nearest to Mo at 2.06 Å and Mo at 2.06 Å.", "r²SCAN": 550.0, "HSE06": 560.0, "PBEsol": 538.0, "RPBE": 529.0}, {"member": "O_S–Ta_Mo(-1)", "note": "In r²SCAN it lies 16% above the host's phonon bands. The light atom with the largest share is O (86%), which is nearest to Ta at 2.05 Å and Mo at 2.08 Å.", "r²SCAN": 552.0, "HSE06": 562.0, "PBEsol": 538.0, "RPBE": 529.0}, {"member": "O_S–W_Mo(0)", "note": "In r²SCAN it lies 17% above the host's phonon bands. The light atom with the largest share is O (86%), which is nearest to W at 2.04 Å and Mo at 2.08 Å.", "r²SCAN": 558.0, "HSE06": 570.0, "PBEsol": 545.0, "RPBE": 535.0}], "agreement": {"margin": 10.0, "all methods": {"on_each_member's_sign": {"agree": 16, "disagree": 0}, "on_each_pair's_order": {"agree": 78, "disagree": 0, "too_close_to_tell": 42}}, "HSE06 against r²SCAN": {"on_each_member's_sign": {"agree": 16, "disagree": 0}, "on_each_pair's_order": {"agree": 86, "disagree": 0, "too_close_to_tell": 34}, "mean_difference": 10.7, "mean_absolute_difference_as_percent_of_the_mean_size": 1.9, "mean_absolute_difference_in_changes_between_members_as_percent_of_their_mean_size": 7.2}, "PBEsol against r²SCAN": {"on_each_member's_sign": {"agree": 16, "disagree": 0}, "on_each_pair's_order": {"agree": 87, "disagree": 0, "too_close_to_tell": 33}, "mean_difference": -12.6, "mean_absolute_difference_as_percent_of_the_mean_size": 2.2, "mean_absolute_difference_in_changes_between_members_as_percent_of_their_mean_size": 4.8}, "RPBE against r²SCAN": {"on_each_member's_sign": {"agree": 16, "disagree": 0}, "on_each_pair's_order": {"agree": 78, "disagree": 0, "too_close_to_tell": 42}, "mean_difference": -23.2, "mean_absolute_difference_as_percent_of_the_mean_size": 4.1, "mean_absolute_difference_in_changes_between_members_as_percent_of_their_mean_size": 13.8}}}]}